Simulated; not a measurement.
{"series": "Single impacts of Ar at 50 eV on Si(100)-(2×1), with one Cl on each dimer atom, at 30° from the normal", "what_changes": "the aim, and with it the azimuth", "about": "These values are gathered from the members' own records, and the series may have further members that aren't given here. A pair of members is compared in the methods that have both. The methods disagree on it if two put it in opposite orders, each by more than any stated margin, and it's otherwise too close to tell if one is within that margin. Signs are counted likewise. A percentage is null where the mean size is within the margin. Agreement between methods doesn't show that they're right.", "quantities": [{"quantity": "the share of its energy that the projectile takes away, in %", "methods_and_checks": ["Each value is from one trajectory of a neutral atom into a slab at rest, by Born–Oppenheimer dynamics in VASP in the functional that is named. It hasn't been checked against measurements. The periodic cells are small, which can change what leaves and the damage. Such cells were tested against much larger ones with Ar, on a learned potential. Where either cell lost an atom off its top, both lost as many in about 70%. The counts of broken bonds differed by 28% of their mean. Bonds are judged by distance."], "members": [{"member": "point 1 of an evenly scattered sequence", "note": "In r²SCAN: The Ar hasn't left by the end, when it's 2.5 Å beneath the host's top, with 0.1 eV of kinetic energy. Knocked out through the back: Si. The impact reaches the slab's back, so the slab wasn't relaxed. Its own record lists a doubt.", "r²SCAN": 0.0}, {"member": "point 2 of an evenly scattered sequence", "note": "In r²SCAN: The Ar is reflected, and keeps 2.14 eV (4.3% of its energy). Nothing else leaves within 502 fs. Its own record lists a doubt.", "r²SCAN": 4.3}]}, {"quantity": "the projectile's greatest depth beneath the host's highest atom, in Å", "methods_and_checks": ["Each value is from one trajectory of a neutral atom into a slab at rest, by Born–Oppenheimer dynamics in VASP in the functional that is named. It hasn't been checked against measurements."], "members": [{"member": "point 1 of an evenly scattered sequence", "note": "Its own record lists a doubt.", "r²SCAN": 5.24}, {"member": "point 2 of an evenly scattered sequence", "note": "Its own record lists a doubt.", "r²SCAN": -0.99}]}, {"quantity": "the greatest kinetic energy of any of the slab's atoms, in eV", "methods_and_checks": ["Each value is from one trajectory of a neutral atom into a slab at rest, by Born–Oppenheimer dynamics in VASP in the functional that is named. It hasn't been checked against measurements."], "members": [{"member": "point 1 of an evenly scattered sequence", "note": "Its own record lists a doubt.", "r²SCAN": 19.26}, {"member": "point 2 of an evenly scattered sequence", "note": "Its own record lists a doubt.", "r²SCAN": 19.43}]}, {"quantity": "the potential energy at the step with the greatest force on the projectile, in eV", "methods_and_checks": ["Single points in VASP on structures from one r²SCAN trajectory for each member, counted from the slab at rest and the projectile far away. All the methods share those structures, and what an impact leaves is partly chance, so their agreement doesn't make a jump between members a trend. No such energy has been checked against a measurement."], "members": [{"member": "point 1 of an evenly scattered sequence", "note": "Its own record lists a doubt.", "r²SCAN": 22.96, "r²SCAN+rVV10": 22.73, "PBEsol": 21.52, "RPBE": 23.62}, {"member": "point 2 of an evenly scattered sequence", "note": "Its own record lists a doubt.", "r²SCAN": 12.44, "r²SCAN+rVV10": 12.32, "PBEsol": 11.63, "RPBE": 12.49}], "agreement": {"margin": 0.2, "all methods": {"on_each_member's_sign": {"agree": 2, "disagree": 0}, "on_each_pair's_order": {"agree": 1, "disagree": 0}}, "r²SCAN+rVV10 against r²SCAN": {"on_each_member's_sign": {"agree": 2, "disagree": 0}, "on_each_pair's_order": {"agree": 1, "disagree": 0}, "mean_difference": -0.175, "mean_absolute_difference_as_percent_of_the_mean_size": 1.0, "mean_absolute_difference_in_changes_between_members_as_percent_of_their_mean_size": 1.0}, "PBEsol against r²SCAN": {"on_each_member's_sign": {"agree": 2, "disagree": 0}, "on_each_pair's_order": {"agree": 1, "disagree": 0}, "mean_difference": -1.12, "mean_absolute_difference_as_percent_of_the_mean_size": 6.4, "mean_absolute_difference_in_changes_between_members_as_percent_of_their_mean_size": 6.0}, "RPBE against r²SCAN": {"on_each_member's_sign": {"agree": 2, "disagree": 0}, "on_each_pair's_order": {"agree": 1, "disagree": 0}, "mean_difference": 0.355, "mean_absolute_difference_as_percent_of_the_mean_size": 2.0, "mean_absolute_difference_in_changes_between_members_as_percent_of_their_mean_size": 5.8}}}]}